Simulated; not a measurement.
{"material": "amorphous Ge₂₆As₂₂Te₃₃.₈Se₁₈.₂", "family": "chalcogenide glasses", "design": {"Ge": 26, "As": 22, "Sb": 0, "Si": 0, "Ga": 0, "chalcogens": {"Te": 65, "Se": 35}}, "nominal_atomic_percent": {"Ge": 26, "As": 22, "Te": 33.8, "Se": 18.2}, "method": "One small cell of this glass, which a learned potential quenched from the melt. r²SCAN-D3 in the DFT code relaxed the atoms without spin, in a cell whose volume the potential had set, and HSE06 was run on the result. A gap lies between a cell's highest filled and lowest empty levels at Γ. The gap without tail states leaves about four orbitals per hundred atoms out of each band. The formation energy is from the elements' crystals, with no correction. The quench is many orders of magnitude faster than any real melt's, and the glass has no hydrogen or pores, so a deposited film may be denser or lighter. This composition may crystallise or unmix when it is really melted. In tests r²SCAN-D3 lowered the potential's resting cells by 20 to 75 meV/atom, so the potential's structures are approximate.", "check_against_measurements": "None of these values has been checked against measurements.", "atoms_in_the_cell": {"As": 18, "Ge": 21, "Se": 15, "Te": 28}, "shows_crystalline_order": false, "formation_energy_ev_per_atom": 0.007, "r2scan_gap_ev": 0.657, "r2scan_gap_without_tail_states_ev": 1.227, "hse06_gap_ev": 0.971, "hse06_gap_without_tail_states_ev": 1.63, "relaxation": {"converged": true, "steps": 9, "energy_change_ev": -2.007, "largest_force_left_ev_per_angstrom": 0.054}, "structure_from_the_learned_potential": {"cubic_cell_side_angstrom": 13.732, "positions_angstrom": {"As": [[8.046, 7.894, 10.849], [5.832, 3.322, 1.385], [7.228, 6.949, 8.645], [5.432, 11.585, 10.2], [13.16, 7.103, 13.435], [7.493, 0.593, 13.184], [1.78, 4.343, 9.141], [8.259, 12.119, 5.553], [8.959, 5.227, 8.093], [7.205, 1.276, 1.845], [10.537, 11.078, 5.539], [10.784, 6.539, 13.028], [9.384, 2.523, 1.598], [10.046, 8.781, 0.121], [0.248, 2.42, 9.625], [8.209, 4.952, 5.683], [8.784, 2.732, 12.92], [3.851, 2.979, 8.802]], "Ge": [[0.454, 11.831, 6.388], [12.933, 13.192, 10.999], [7.753, 7.911, 0.438], [4.329, 9.755, 8.91], [10.832, 2.039, 11.705], [3.523, 0.507, 0.164], [7.474, 10.352, 7.117], [1.277, 5.089, 6.787], [0.893, 0.876, 4.128], [10.912, 0.646, 7.653], [12.741, 6.714, 2.12], [3.078, 11.605, 2.733], [3.436, 3.323, 2.387], [10.73, 0.469, 1.233], [4.244, 8.663, 0.626], [8.636, 8.787, 3.847], [7.98, 2.564, 6.218], [1.216, 11.095, 13.132], [4.477, 3.316, 6.397], [0.951, 8.583, 7.061], [2.435, 5.39, 1.335]], "Se": [[4.801, 12.719, 1.472], [10.494, 0.06, 10.4], [11.405, 11.883, 7.611], [12.889, 7.441, 8.08], [6.254, 9.665, 13.564], [5.281, 9.463, 6.74], [0.195, 9.731, 5.123], [5.35, 13.247, 8.472], [5.43, 5.654, 9.554], [4.399, 6.29, 0.329], [7.504, 6.199, 12.5], [2.708, 7.034, 6.589], [1.916, 1.57, 1.652], [2.394, 9.052, 12.843], [7.559, 10.927, 3.566]], "Te": [[10.049, 1.464, 5.088], [7.978, 2.896, 8.808], [2.258, 3.357, 4.933], [2.97, 0.522, 8.357], [11.965, 4.538, 3.234], [5.658, 5.564, 5.739], [11.075, 8.829, 2.584], [2.856, 12.867, 5.032], [11.843, 13.222, 3.421], [7.913, 10.984, 9.61], [13.403, 1.595, 7.192], [12.591, 5.773, 6.019], [4.787, 2.584, 12.86], [0.705, 4.862, 13.139], [5.868, 1.408, 5.296], [1.766, 10.554, 8.621], [11.886, 3.917, 10.219], [2.492, 12.995, 11.842], [1.42, 7.136, 3.014], [12.712, 1.156, 13.338], [9.236, 12.426, 0.074], [4.067, 7.626, 10.464], [12.633, 10.732, 12.018], [7.338, 6.83, 2.741], [4.062, 9.231, 3.192], [9.357, 8.566, 6.427], [10.605, 7.451, 10.569], [0.616, 11.531, 1.87]]}}, "structure_relaxed_by_dft": {"cubic_cell_side_angstrom": 13.732, "positions_angstrom": {"As": [[7.92, 7.805, 10.976], [5.908, 3.338, 0.913], [7.232, 6.847, 8.772], [5.497, 11.709, 10.067], [13.142, 6.863, 13.598], [7.508, 0.347, 13.131], [1.595, 4.392, 9.182], [8.228, 12.043, 5.151], [8.852, 5.085, 8.227], [7.164, 1.29, 1.702], [10.622, 11.372, 5.144], [10.821, 6.201, 13.051], [9.401, 2.448, 1.528], [10.253, 8.504, 0.081], [0.192, 2.402, 9.624], [8.038, 4.996, 5.844], [8.767, 2.477, 12.879], [3.663, 3.068, 8.714]], "Ge": [[0.545, 11.904, 6.46], [12.829, 13.105, 11.077], [7.879, 7.786, 0.449], [4.456, 9.817, 8.793], [10.825, 1.805, 11.735], [3.474, 0.533, 0.041], [7.611, 10.359, 6.888], [0.969, 5.121, 6.889], [1.154, 1.169, 4.013], [10.786, 0.937, 7.693], [12.779, 6.362, 2.274], [3.084, 11.737, 2.666], [3.897, 3.423, 2.509], [10.679, 0.31, 1.382], [4.371, 8.801, 0.639], [8.96, 8.456, 3.932], [7.749, 2.642, 6.361], [1.321, 11.157, 13.006], [4.269, 3.558, 6.341], [0.819, 8.574, 7.276], [2.568, 5.419, 1.443]], "Se": [[4.764, 12.633, 1.191], [10.412, 13.54, 10.547], [11.346, 12.159, 7.252], [12.902, 7.523, 8.506], [6.479, 9.647, 13.585], [5.344, 9.639, 6.578], [0.169, 9.732, 5.31], [5.353, 13.399, 8.331], [5.35, 5.59, 9.554], [4.485, 6.466, 0.392], [7.503, 6.059, 12.559], [2.519, 6.997, 6.779], [2.162, 1.807, 1.64], [2.594, 9.163, 12.805], [7.824, 10.499, 3.381]], "Te": [[9.797, 1.62, 5.199], [7.618, 2.865, 8.988], [2.078, 3.767, 4.876], [2.899, 0.58, 8.173], [11.829, 4.396, 3.684], [5.541, 5.725, 5.673], [11.279, 8.659, 2.603], [2.927, 13.004, 4.936], [11.863, 13.262, 3.628], [7.936, 11.122, 9.365], [13.403, 1.647, 7.169], [12.308, 5.922, 6.175], [4.746, 2.42, 12.534], [0.782, 4.672, 13.338], [5.63, 1.614, 5.317], [1.879, 10.578, 8.692], [11.754, 3.747, 10.257], [2.354, 13.188, 11.708], [1.395, 7.221, 2.965], [12.688, 1.012, 13.468], [9.176, 12.273, 0.279], [4.313, 7.747, 10.49], [12.794, 10.563, 11.951], [7.414, 6.728, 2.763], [4.143, 9.43, 3.146], [9.393, 8.407, 6.49], [10.58, 7.525, 10.783], [0.683, 11.702, 1.702]]}}, "run_times": ["a learned potential's quench at 0.5 K/ps in LAMMPS, 4 melts to a run, 4 runs (400 to 401 atoms): 5,199 to 5,375 s each on 4 vCPUs (AMD EPYC).", "a learned potential's quench of 6 small cells in LAMMPS (81 atoms): 192 s on 4 vCPUs (AMD EPYC).", "r²SCAN-D3 relaxation, 6 runs (80 to 83 atoms): 167 to 511 s each on 16 vCPUs (Intel Xeon).", "r²SCAN-D3 single point, 6 runs (80 to 83 atoms): 11 to 28 s each on 16 vCPUs (AMD EPYC, Intel Xeon).", "HSE06 single point, 6 runs (80 to 83 atoms): 35 to 108 s each on 16 vCPUs (AMD EPYC, Intel Xeon)."]}